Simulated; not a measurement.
{"property": "segregation of a dopant, solute or vacancy to a planar fault", "host": "ZnSe", "host_structure": "zinc-blende", "fault": "coherent twin boundary on (1 1 1)", "guest": "Mn on a site of Zn, neutral", "series": ["Guests on sites of Zn at the coherent twin boundary on (1 1 1) in zinc-blende ZnSe"], "definition": "A segregation energy is that of the cell with the guest at a site, less that with it at the reference, 7.8 Å from the fault's middle. A negative one means that the fault binds the guest. The twin is a rotated one, which keeps the crystal's polarity. The record is for this charge alone, which needn't be the stable one.", "method": "r²SCAN, with plane waves and PAW, in a fixed periodic cell of 240 sites, in which the faults lie 16 Å apart and the guest 13.9 Å from its images. The learned potential PET-MAD, which knows no charge, relaxed 20 starts, with the guest or its neighbours pushed off each site. r²SCAN relaxed every atom, from each ideal site, shaken and without symmetry. The plane waves faded out smoothly about a cutoff of 480 eV, with Gaussian smearing of 0.01 eV, and energies are taken to zero width. The k-mesh was 2×2×1, shifted off Γ. The DFT code's search for lower electronic states ran on each final structure, and included magnetic ones. HSE06 and PBEsol repeated the main sites as single points on r²SCAN's structures, at 360 and 360 eV. The structures were scaled by 0.994 for PBEsol, which brings the pure host to that functional's own volume. There is no spin–orbit coupling, and no vibration or temperature. Neighbours are listed out to 2.99 Å, or to 1.22 times the nearest one's distance if that is more.", "known_errors": "No segregation energy has been checked against a measurement. Wider or longer cells moved ten guests' energies by 0.003 eV (3%) on average, and at most by 0.019. A search with about three times the starts, and harder shakes, changed one of 32 cases drawn at random by over 0.01 eV: an interstitial H, by 0.08. None of those guests had a lone pair.", "segregation_energy_on_the_site_nearest_the_fault's_middle_eV": {"r2SCAN": -0.011, "HSE06": -0.01, "PBEsol": -0.01}, "agreement": "A method is within 0.01 of zero, so the sign is unsure. They span 0.001, or 10% of their mean size.", "sites": [{"height_ang": -1.23, "segregation_energy_eV": {"r2SCAN": -0.011, "HSE06": -0.01, "PBEsol": -0.01}, "r2SCAN": {"without_the_guest": {"stacking": "hexagonal", "neighbours_ang": "4 Se at 2.456", "bader_charge_e": 0.84}, "neighbours_ang": "4 Se at 2.518", "move_off_the_site_ang": 0.01, "bader_charge_e": 1.13, "moment_muB": 4.5, "gap_on_a_mesh_that_misses_the_band_edges_eV": 2.47}}, {"height_ang": 2.05, "segregation_energy_eV": {"r2SCAN": -0.007, "HSE06": -0.009, "PBEsol": -0.005}, "r2SCAN": {"without_the_guest": {"stacking": "cubic", "neighbours_ang": "4 Se at 2.454", "bader_charge_e": 0.84}, "neighbours_ang": "4 Se at 2.518", "move_off_the_site_ang": 0.01, "bader_charge_e": 1.14, "moment_muB": 4.5, "gap_on_a_mesh_that_misses_the_band_edges_eV": 2.47}}, {"height_ang": -4.51, "segregation_energy_eV": {"r2SCAN": -0.001}, "r2SCAN": {"without_the_guest": {"stacking": "cubic", "neighbours_ang": "4 Se at 2.454", "bader_charge_e": 0.84}, "neighbours_ang": "4 Se at 2.516", "move_off_the_site_ang": 0.0, "bader_charge_e": 1.13, "moment_muB": 4.49, "gap_on_a_mesh_that_misses_the_band_edges_eV": 2.48}}, {"height_ang": 5.32, "segregation_energy_eV": {"r2SCAN": 0.0}, "r2SCAN": {"without_the_guest": {"stacking": "cubic", "neighbours_ang": "4 Se at 2.454", "bader_charge_e": 0.84}, "neighbours_ang": "4 Se at 2.516", "move_off_the_site_ang": 0.0, "bader_charge_e": 1.13, "moment_muB": 4.5, "gap_on_a_mesh_that_misses_the_band_edges_eV": 2.47}}, {"height_ang": -7.78, "role": "the reference", "stands_at_eV": 0.0, "r2SCAN": {"without_the_guest": {"stacking": "cubic", "neighbours_ang": "4 Se at 2.454", "bader_charge_e": 0.84}, "neighbours_ang": "4 Se at 2.516", "move_off_the_site_ang": 0.0, "bader_charge_e": 1.13, "moment_muB": 4.49, "gap_on_a_mesh_that_misses_the_band_edges_eV": 2.48}}], "change_in_the_fault's_energy_for_each_percent_of_those_sites_mJ_per_m2": {"about": "It's an estimate for dilute guests spread at random, with no segregation. One part sums the energies on the 3 atomic planes of Zn nearest the fault, and is uncertain by about 0.2, from the reference alone. The other is from the fault's own stress, as each per cent changes the lattice by +0.036%, taken as alike along all axes.", "r2SCAN": -0.2, "its_parts": {"from_the_sites": -0.2, "from_the_lattice": 0.1}}, "relaxation_volume_at_the_reference_from_the_cell's_pressure_r2SCAN_ang3": 4.9, "clean_fault_r2SCAN": {"energy_mJ_per_m2": 9.2, "expansion_along_the_normal_ang": 0.012, "volume_for_each_site_ang3": 22.76}, "perfect_crystal_r2SCAN": {"space_group": "F-43m (216)", "unstrained_cell_to_which_the_indices_refer": {"a_ang": 5.667, "b_ang": 5.667, "c_ang": 5.667, "alpha": 90.0, "beta": 90.0, "gamma": 90.0}, "bulk_modulus_at_fixed_shape_and_sites_GPa": 65, "unstrained_gap_eV": 1.88}, "structures_r2SCAN": {"about": "The atoms are those nearest the guest, in Å from it, with z along the fault's normal.", "cell_ang": [[12.021, -6.94, 0.0], [0.0, 13.88, 0.0], [0.0, 0.0, 32.739]], "at_a_height_of_-1.23_ang": ["Mn 0.000 0.000 0.000", "Se 2.053 1.185 -0.850", "Se 0.000 -2.370 -0.850", "Se -2.052 1.185 -0.851", "Se 0.000 0.000 2.519", "Zn 2.017 3.485 -0.006", "Zn 4.027 0.004 -0.006", "Zn -2.009 -3.489 -0.006", "Zn 2.010 -3.489 -0.006", "Zn -4.027 0.004 -0.006", "Zn -2.017 3.485 -0.006", "Zn 2.014 1.162 3.295", "Zn 0.000 -2.325 3.295", "Zn -2.014 1.162 3.295", "Zn -2.015 1.163 -3.301", "Zn 2.016 1.164 -3.300", "Zn 0.000 -2.328 -3.300"], "at_the_reference": ["Mn 0.000 0.000 0.000", "Se 2.053 1.185 -0.841", "Se 0.000 -2.371 -0.841", "Se -2.053 1.185 -0.841", "Se 0.000 0.000 2.517", "Zn 2.015 3.486 -0.002", "Zn 4.027 0.002 -0.002", "Zn -2.011 -3.488 -0.002", "Zn 2.011 -3.488 -0.002", "Zn -4.027 0.002 -0.002", "Zn -2.015 3.486 -0.002", "Zn -2.013 -1.162 3.291", "Zn 2.013 -1.162 3.291", "Zn 0.000 2.325 3.291", "Zn 2.016 1.164 -3.292", "Zn 0.000 -2.328 -3.292", "Zn -2.016 1.164 -3.292"]}, "run_times": ["r²SCAN relaxation of the perfect crystal, in the DFT code (2 atoms): 9 s on 8 vCPUs (AMD EPYC).", "r²SCAN relaxation of a fault, with single points of it and of the perfect crystal, in the DFT code (20 atoms): 309 s on 16 vCPUs (Intel Xeon).", "a search of a guest's sites and forms on the learned potential PET-MAD (240 atoms): 89 s on 16 vCPUs (Intel Xeon).", "r²SCAN runs of the wide cell without a guest, in the DFT code, 2 runs (240 atoms): 124 to 770 s each on 16 vCPUs (Intel Xeon).", "r²SCAN relaxation and single point of a guest at one site, in the DFT code, 5 runs (240 atoms): 68 to 77 s each on one H100.", "HSE06 single points on r²SCAN's structures, in the DFT code (240 atoms): 245 s on one H100.", "PBEsol search for the perfect crystal's volume, in the DFT code (2 atoms): 4 s on 8 vCPUs (AMD EPYC).", "PBEsol single points on r²SCAN's structures, in the DFT code, 3 runs (240 atoms): 728 to 2,036 s each on 16 vCPUs (AMD EPYC, Intel Xeon, Intel Xeon 6975P-C)."]}